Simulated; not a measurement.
{"subject": "Segregation of Pd to the (21-31) twin boundary of Ru (hcp)", "series": ["Guests at the (21-31) twin boundary of Ru (hcp), in which the guest changes", "Pd at the grain boundaries of Ru (hcp), in which the boundary changes", "Pd at the (21-31) twin boundary of hcp metals, in which the host changes"], "method": "Plane-wave PAW r²SCAN, at a cutoff of 450 eV, with no spin–orbit coupling, zero-point energy or entropy. The periodic cell has 168 sites and one guest for every 0.93 nm² of the boundary, 8.9 Å from its images. Its size is fixed, and its second boundary, whose atoms are held, is 12.4 Å away. The learned potential PET-MAD proposed forms at the boundary from 31 starts. r²SCAN relaxed 7 of those forms, mostly the likeliest to be lowest. The perfect crystal, in a cell of 96 sites, was searched likewise. The starts had the guest both on sites and in holes, and an atom that it replaces goes to the perfect crystal. A guest beside a vacancy wasn't tried, and a large one may lie lower there. Relaxations ran to 0.015 eV/Å, looser than the program's default, on 4 k-points with a Gaussian smearing of 0.25 eV. Each energy is a single point on 25 k-points, at a smearing of 0.15 eV, with a search for lower electronic states, extrapolated to no smearing. In those the program solves a few k-points and interpolates to the rest, which isn't its default, and the search's trials take a coarser mesh. The other cells' meshes are about as dense. The other methods are such single points on r²SCAN's lowest structures, scaled to their own volume of Ru: PBEsol (360 eV, lengths × 0.9954) and RPBE (360 eV, lengths × 1.0116). Neighbours are an element's atoms up to 1.25 times as far as its nearest. A segregation energy is a form's energy less that of the guest's lowest form in the perfect crystal, so a negative one means that the boundary binds it. Whether the guest would dissolve or precipitate isn't tested.", "known_errors": "In our tests on 14 cases in metals, twice the area moved the lowest segregation energy by 0.04 eV on average (6% of the mean size, and at most 0.20 eV), and the change in the work of separation by 0.05 eV on average (5% of the mean size, and at most 0.39 eV). Harder searches on other potentials found a form over 0.05 eV lower, in the bulk or at the boundary, in none of 40 random cases, and on the faces in 1 of 40.", "lab_check": "This sort missed its lab check, of segregation energies in metals. Differences between guests' enthalpies in one metal were off by 0.43 eV, or 139% of their measured size. The median of three of our higher-energy boundaries stood for a polycrystal. Ours is the lowest site's energy at 0 K, while a measurement is made hot, and averages over many sites.", "clean_boundary": {"method": "r²SCAN", "crystal": "hcp", "disorientation_deg": 31.92, "energy_J_m2": 1.965, "excess_volume_A": 0.3, "work_of_separation_J_m2": 5.08, "roomiest_hole_radius_A": 2.09, "roomiest_hole_radius_in_the_bulk_A": 1.89, "repeat_in_coincidence_cells": 1, "found_by": "A search of 1,665 trials on interatomic potentials, ranked by the learned PET-MAD, varied the grains' slide, the boundary's number of atoms and its repeat, at the crystal's composition. r²SCAN relaxed the lowest candidates, and this is the lowest of those that ended soundly, or the simplest that ties with it."}, "in_the_perfect_crystal": [{"form": "in place of Ru", "r²SCAN": {"site_without_the_guest": {"neighbours": "12 Ru at a mean 2.67 Å", "Voronoi_volume_A3": 13.5}, "guest_to_neighbours_A": {"Ru": [2.67, 2.67, 2.67, 2.67, 2.67, 2.67, 2.72, 2.72, 2.72, 2.72, 2.72, 2.72]}, "guest_Voronoi_volume_A3": 13.9, "largest_move_of_the_host_A": 0.03, "guest_Bader_charge_e": -0.28}}], "at_the_boundary": [{"form": "in place of Ru, 0.2 Å from the plane", "such_places_per_nm2": 3.21, "r²SCAN": {"site_without_the_guest": {"neighbours": "12 Ru at a mean 2.76 Å", "Voronoi_volume_A3": 14.9}, "guest_to_neighbours_A": {"Ru": [2.61, 2.64, 2.65, 2.76, 2.82, 2.83, 2.83, 2.85, 2.85, 2.85, 2.86, 2.89]}, "guest_Voronoi_volume_A3": 15.4, "largest_move_of_the_host_A": 0.09, "guest_Bader_charge_e": -0.3, "segregation_energy_eV": -0.54}}, {"form": "in place of Ru, 1.6 Å from the plane", "such_places_per_nm2": 3.21, "r²SCAN": {"site_without_the_guest": {"neighbours": "11 Ru at a mean 2.71 Å", "Voronoi_volume_A3": 15.1}, "guest_to_neighbours_A": {"Ru": [2.68, 2.68, 2.7, 2.71, 2.72, 2.72, 2.73, 2.74, 2.84, 2.86, 2.9]}, "guest_Voronoi_volume_A3": 15.8, "largest_move_of_the_host_A": 0.06, "guest_Bader_charge_e": -0.27, "segregation_energy_eV": -0.44}}, {"form": "in place of Ru, 0.6 Å from the plane (the roomiest site)", "such_places_per_nm2": 3.21, "r²SCAN": {"site_without_the_guest": {"neighbours": "10 Ru at a mean 2.72 Å", "Voronoi_volume_A3": 15.6}, "guest_to_neighbours_A": {"Ru": [2.54, 2.61, 2.66, 2.7, 2.72, 2.74, 2.81, 2.84, 2.87, 3.0]}, "guest_Voronoi_volume_A3": 16.1, "largest_move_of_the_host_A": 0.14, "guest_Bader_charge_e": -0.24, "segregation_energy_eV": -0.44}}, {"form": "in place of Ru, 0.6 Å from the plane", "such_places_per_nm2": 3.21, "r²SCAN": {"site_without_the_guest": {"neighbours": "10 Ru at a mean 2.65 Å", "Voronoi_volume_A3": 14.7}, "guest_to_neighbours_A": {"Ru": [2.51, 2.62, 2.63, 2.64, 2.67, 2.69, 2.7, 2.72, 2.74, 2.86]}, "guest_Voronoi_volume_A3": 15.1, "largest_move_of_the_host_A": 0.05, "guest_Bader_charge_e": -0.27, "segregation_energy_eV": -0.43}}, {"form": "in place of Ru, 2.2 Å from the plane", "such_places_per_nm2": 3.21, "r²SCAN": {"site_without_the_guest": {"neighbours": "12 Ru at a mean 2.71 Å", "Voronoi_volume_A3": 14.2}, "guest_to_neighbours_A": {"Ru": [2.62, 2.65, 2.67, 2.67, 2.69, 2.74, 2.74, 2.76, 2.77, 2.79, 2.82, 2.98]}, "guest_Voronoi_volume_A3": 14.6, "largest_move_of_the_host_A": 0.1, "guest_Bader_charge_e": -0.27, "segregation_energy_eV": -0.3}}, {"form": "in place of Ru, 2.1 Å from the plane", "such_places_per_nm2": 3.21, "r²SCAN": {"site_without_the_guest": {"neighbours": "11 Ru at a mean 2.66 Å", "Voronoi_volume_A3": 14.1}, "guest_to_neighbours_A": {"Ru": [2.63, 2.63, 2.64, 2.66, 2.68, 2.69, 2.71, 2.72, 2.75, 2.76, 2.78, 3.25]}, "guest_Voronoi_volume_A3": 14.5, "largest_move_of_the_host_A": 0.04, "guest_Bader_charge_e": -0.28, "segregation_energy_eV": -0.14}}, {"form": "in place of Ru, 3.1 Å from the plane (the tightest site)", "such_places_per_nm2": 3.21, "r²SCAN": {"site_without_the_guest": {"neighbours": "12 Ru at a mean 2.65 Å", "Voronoi_volume_A3": 13.2}, "guest_to_neighbours_A": {"Ru": [2.61, 2.64, 2.65, 2.66, 2.67, 2.68, 2.68, 2.68, 2.7, 2.71, 2.72, 2.73]}, "guest_Voronoi_volume_A3": 13.6, "largest_move_of_the_host_A": 0.04, "guest_Bader_charge_e": -0.29, "segregation_energy_eV": -0.11}}], "lowest_form": {"segregation_energy_eV": {"r²SCAN": -0.54, "PBEsol": -0.5, "RPBE": -0.52}, "agreement": "The methods agree on the sign. In r²SCAN, PBEsol and RPBE the boundary binds the guest. They span 0.04 eV, or 7% of the largest."}, "cohesion": {"method": "The cell is parted at the weakest cut that was found for the clean boundary (others may be as weak) by 13 Å of vacuum, with a dipole correction, and relaxed. The change in the work of separation is the guest's energy on the faces less that in its lowest form at the boundary (Rice and Wang's measure), so a positive one strengthens it and a negative one embrittles it. This is ideal brittle parting, with no plasticity, and it matters only as far as the guest gathers there. r²SCAN relaxed 3 of the potential's forms on the faces.", "lab_check": "This sort passed its lab check, of the sign of a guest's effect on cohesion in metals. Most of those measurements are loose, and the size of the change is unchecked.", "doubts": ["Some of these results are doubtful; see the notes after them."], "with_the_guest_in_its_lowest_form_on_or_just_under_either_face": {"form": "in place of Ru, 0.1 Å beyond the outermost plane of a face", "r²SCAN": {"site_without_the_guest": {"neighbours": "6 Ru at a mean 2.60 Å"}, "guest_to_neighbours_A": {"Ru": [2.66, 2.69, 2.69, 2.71, 2.72, 2.77]}, "largest_move_of_the_host_A": 0.06, "guest_Bader_charge_e": -0.23, "change_in_work_function_eV": 0.04, "segregation_energy_eV": -1.45}, "change_in_work_of_separation_eV_per_guest": {"r²SCAN": -0.91, "PBEsol": -0.93, "RPBE": -0.95}, "at_this_coverage": {"r²SCAN": {"J_m2": -0.16, "percent_of_the_clean_work": -3.1}}, "agreement": "The methods agree on the sign. In r²SCAN, PBEsol and RPBE it lowers the work of separation of the boundary. They span 0.04 eV, or 4% of the largest."}, "with_the_guest_left_where_that_cut_finds_it": "the same form", "notes_on_the_results": {"doubts": ["In r²SCAN, on the faces, the cell without the guest is magnetic, which may be an artefact."]}}, "structure": {"about": "The lowest form at the boundary, relaxed in r²SCAN, in Å, from the guest outwards. The boundary is normal to z.", "cell": [[8.669, 6.17, 0.0], [-6.474, 6.17, 0.0], [0.0, 0.0, 24.867]], "atoms": "Pd 0.00 0.00 0.00; Ru -1.69 1.57 -1.22; Ru 2.45 0.55 0.81; Ru 0.87 -1.65 1.88; Ru 0.84 1.80 -1.91; Ru -1.73 -1.93 1.11; Ru 1.89 -0.60 -2.02; Ru -2.67 0.58 0.76; Ru 0.52 2.14 1.81; Ru -0.64 -0.30 -2.76; Ru -1.31 -2.26 -1.14; Ru 1.18 -2.58 -0.40; Ru -0.97 0.03 2.72; Ru -0.28 3.59 -0.38; Ru -3.16 -0.60 -1.98; Ru 1.55 0.30 3.46; Ru 3.37 1.55 -1.21; Ru 3.33 -1.91 1.11; Ru 0.50 -2.69 -2.96; Ru -2.05 2.42 2.60; Ru 3.74 -2.26 -1.16; Ru -0.63 -3.75 2.60; Ru 2.99 2.42 2.61; Ru -0.93 3.48 -2.97; Ru -2.40 1.36 -3.77; Ru 2.31 3.90 -1.16; Ru -3.91 -2.58 -0.38; Ru 0.12 -1.80 4.36; Ru -0.24 -4.60 -1.21; Ru 0.15 1.65 -4.49; Ru 1.90 4.27 1.11; Ru 2.67 1.36 -3.78; Ru -2.05 -2.40 -3.65; Ru 1.20 -0.74 -4.62; Ru -2.41 -2.09 3.68; Ru -0.21 1.97 4.46; Ru -4.20 -1.63 1.88; Ru 4.09 0.04 2.72; Ru -3.50 0.31 3.46; Ru -0.57 4.54 1.89; Ru -4.21 1.79 -1.89; Ru 2.64 -2.09 3.68; Ru -5.03 -0.04 -0.02; Ru 5.06 -0.04 -0.02; Ru 4.41 -0.31 -2.72; Ru 3.00 -2.40 -3.65; Ru -4.54 2.11 1.79; Ru -3.11 -4.04 1.80; Ru 1.57 3.76 -3.64; Ru -2.78 -4.37 -1.88; Ru -1.32 -0.46 -5.35; Ru -1.67 -0.14 5.33; Ru 1.22 4.07 3.67; Ru -1.24 -5.61 0.77; Ru 0.45 5.58 -1.98; Ru -3.85 -0.74 -4.61; Ru -4.55 -2.69 -2.96; Ru 2.31 2.26 5.19; Ru 0.85 0.15 6.06; Ru -0.96 -4.82 -3.76; Ru -0.24 -2.88 -5.51; Ru 1.21 -4.20 4.46; Ru -2.74 2.26 5.19; Ru -5.68 -0.31 -2.71; Ru -1.31 4.37 4.36; Ru 3.37 -0.14 5.34; Ru 3.72 -0.46 -5.36; Ru -6.01 0.04 2.71; Ru -1.31 -3.91 5.19; Ru -1.67 3.29 -5.51; Ru 1.93 1.18 -6.39; Ru -4.93 -1.80 4.36; Ru -4.91 1.65 -4.49; Ru 4.83 1.97 4.46; Ru 1.93 -2.26 6.22; Ru 5.19 1.65 -4.48; Ru 2.28 -2.57 -6.23; Ru -3.12 1.18 -6.39; Ru -0.60 -1.95 6.93; Ru 0.85 3.61 -6.22; Ru 3.38 3.29 -5.51; Ru -2.77 -2.56 -6.22; Ru -0.60 1.47 -7.11; Ru -3.12 -2.27 6.22; Ru 0.47 -0.92 -7.25; Ru 0.50 3.91 6.22; Ru -0.95 1.80 7.08; Ru -4.19 0.16 6.05; Ru 6.61 0.31 3.46; Ru 6.25 -0.74 -4.61; Ru 1.57 2.08 7.83; Ru -2.05 -0.64 -7.99; Ru -1.69 -4.99 -6.39; Ru -2.42 -0.31 7.96; Ru 0.48 -4.37 7.08; Ru -6.37 -0.46 -5.36; Ru 4.10 1.80 7.08; Ru 2.63 -0.31 7.96; Ru 5.90 0.15 6.06; Ru 4.44 -1.95 6.93; Ru 4.45 1.47 -7.11; Ru 3.00 -0.63 -7.99; Ru 0.83 -4.70 -7.11; Ru -6.72 -0.13 5.34; Ru -4.58 -0.92 -7.25; Ru 3.02 4.22 6.93; Ru 0.11 -0.01 8.67; Ru -0.96 -3.04 -8.08; Ru -3.47 2.08 7.83; Ru -2.39 3.13 -8.08; Ru -2.05 -4.09 7.83; Ru 2.66 3.13 -8.08; Ru 1.23 1.03 -8.98; Ru 5.52 -0.92 -7.25; Ru 1.20 -2.43 8.79; Ru 1.57 -2.75 -8.77; Ru 0.14 3.43 -8.77; Ru -0.23 3.74 8.79; Ru -1.35 -2.13 9.48; Ru -3.82 1.03 -8.98; Ru -3.48 -2.74 -8.76; Ru 1.57 5.54 -7.98; Ru -3.85 -2.43 8.79; Ru -1.30 1.29 -9.73; Ru -0.20 -1.09 -9.84; Ru 1.20 5.86 7.96; Ru -4.94 -0.01 8.67; Ru -1.64 1.66 9.73; Ru 5.16 -0.01 8.67; Ru 3.70 -2.13 9.48; Ru 3.41 1.66 9.73; Ru 3.75 1.29 -9.73; Ru 2.27 4.04 9.48; Ru 0.89 1.94 10.46; Ru -0.22 -4.51 9.73; Ru 1.93 -0.44 10.56; Ru 0.12 -4.88 -9.73; Ru 2.28 -0.79 -10.65; Ru 6.27 1.03 -8.98; Ru -3.12 -0.44 10.56; Ru 4.84 -1.09 -9.84; Ru -2.77 -0.79 -10.65; Ru 1.94 2.97 -10.55; Ru -1.68 -3.20 -10.55; Ru -5.25 -1.09 -9.84; Ru -0.62 -0.22 11.22; Ru -3.11 2.97 -10.55; Ru -4.16 1.94 10.46; Ru 0.45 -2.55 11.28; Ru -2.73 -4.23 10.46; Ru 0.40 0.77 -11.67; Ru 0.90 -2.94 -11.33; Ru -0.53 3.23 -11.33; Ru -0.97 3.62 11.28; Ru 0.85 5.38 -10.65; Ru 0.50 5.73 10.56; Ru 4.43 -0.22 11.22; Ru -4.15 -2.94 -11.33; Ru -2.00 -2.25 12.05; Ru -4.60 -2.55 11.28; Ru -5.67 -0.22 11.22; Ru -4.65 0.77 -11.67; Ru 3.05 -2.25 12.05; Ru -2.29 1.39 12.41; Ru 1.62 3.92 12.05; Ru 2.76 1.39 12.41; Ru 5.45 0.77 -11.67; Ru -0.86 -4.78 12.41"}, "run_times": ["relaxations with the learned potential PET-MAD, which propose the guest's sites, 3 runs (96 to 168 atoms): 105 to 192 s each on 16 vCPUs (AMD EPYC, Intel Xeon).", "r²SCAN relaxation, 4 runs (96 to 97 atoms): 79 to 325 s each on 8 vCPUs (AMD EPYC).", "r²SCAN single point, with a search for lower electronic states, in the DFT code, 2 runs (96 atoms): 659 to 1,659 s each on 8 vCPUs (AMD EPYC, Intel Xeon).", "PBEsol stresses of the perfect crystal, for its lattice, in the DFT code (2 atoms): 13 s on 16 vCPUs (AMD EPYC).", "PBEsol single point, with a search for lower electronic states, in the DFT code, 2 runs (96 atoms): 295 to 1,427 s each on 8 vCPUs (AMD EPYC, Intel Xeon).", "RPBE stresses of the perfect crystal, for its lattice, in the DFT code (2 atoms): 13 s on 16 vCPUs (AMD EPYC).", "RPBE single point, with a search for lower electronic states, in the DFT code, 2 runs (96 atoms): 255 to 432 s each on 8 vCPUs (AMD EPYC).", "r²SCAN relaxation, 9 runs (168 atoms): 220 to 603 s each on 16 vCPUs (AMD EPYC, AMD EPYC 9755, Intel Xeon, Intel Xeon 6975P-C).", "r²SCAN single point, with a search for lower electronic states, in the DFT code, 8 runs (168 atoms): 1,310 to 2,939 s each on 16 vCPUs (AMD EPYC, Intel Xeon).", "PBEsol single point, with a search for lower electronic states, in the DFT code, 2 runs (168 atoms): 29 to 43 s each on one H100.", "PBEsol single point, with a search for lower electronic states, in the DFT code (168 atoms): 880 s on 16 vCPUs (AMD EPYC).", "RPBE single point, with a search for lower electronic states, in the DFT code, 2 runs (168 atoms): 35 to 52 s each on one H100.", "RPBE single point, with a search for lower electronic states, in the DFT code (168 atoms): 891 s on 16 vCPUs (AMD EPYC).", "r²SCAN relaxation, 2 runs (168 atoms): 35 to 38 s each on one H200.", "r²SCAN relaxation, 6 runs (168 to 169 atoms): 39 to 60 s each on one H100.", "r²SCAN single point, with a search for lower electronic states, in the DFT code, 2 runs (168 atoms): 192 to 239 s each on one H200.", "r²SCAN single point, with a search for lower electronic states, in the DFT code, 4 runs (168 to 169 atoms): 177 to 290 s each on one H100.", "PBEsol single point, with a search for lower electronic states, in the DFT code (168 atoms): 38 s on one H200.", "RPBE single point, with a search for lower electronic states, in the DFT code (168 atoms): 48 s on one H200."]}